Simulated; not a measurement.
{"formula": "YCu2In5", "space_group": "Immm", "property": "Bader charges", "method": {"name": "r²SCAN, with Bader's analysis of the density", "program": "our DFT code", "known_error": "In our tests on over 100 crystals, our DFT code's and VASP's mean charges of an element differed by 0.01 e in the median, and by about 0.3 e at most, in perchlorates, where our DFT code's match a calculation with all the electrons."}, "notes": ["A Bader charge is not an oxidation state: in a salt it's usually smaller, and in an alloy it also counts how the atoms share the space.", "Our own script averages the atoms' charges, and gives any maximum of the density on a bond between two like atoms of a non-metal or metalloid to those atoms.", "Electrons between the atoms, as in an electride, count as an atom's unless the density has a maximum there."], "structure": {"cell": {"a": 4.254, "b": 7.788, "c": 10.43}, "sites": [["Y", "2a", 0, 0, 0], ["Cu", "4j", 0.5, 0, 0.2429], ["In", "2d", 0.5, 0, 0.5], ["In", "8l", 0, 0.1964, 0.3493]], "relaxed_in": "r²SCAN", "starting_structure": "a guess, made by putting other elements into a known structure and scaling its cell"}, "values": {"mean_charges_e": {"Y": 1.65, "Cu": -0.59, "In": -0.1}, "mean_basin_volumes_Å3": {"Y": 19.9, "Cu": 18.1, "In": 23.4}}, "ground_state": {"method": "r²SCAN", "program": "our DFT code", "energy_above_hull_meV_per_atom": 132, "magnetic_order": "none"}, "run_times": {"this_property": ["Our DFT code, r²SCAN single point with Bader charges (8 atoms, 540 k-points): 29 s on 4 vCPUs (Intel Xeon)."]}}